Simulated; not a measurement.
{"series": "Pairs of P on a site of C with a defect between the sites in 4H-SiC, at the charge 0", "what_changes": "the partner", "about": "These values are gathered from the members' own records, and the series may have further members that aren't given here. A pair of members is compared in the methods that have both. The methods disagree on it if two put it in opposite orders, each by more than any stated margin, and it's otherwise too close to tell if one is within that margin. Signs are counted likewise. A percentage is null where the mean size is within the margin. Agreement between methods doesn't show that they're right.", "quantities": [{"quantity": "the relaxation volume, in Å³", "methods_and_checks": ["Plane-wave PAW DFT, from supercells' stresses, with each method on its own lattice. Against measurements, and as a share of their mean size, HSE06 missed the volumes of 12 dopants in Si, Ge, GaAs and diamond by 20% on average, the pressure shifts of 16 levels in Si, Ge, GaAs and InP by 19%, and the traceless dipoles of 6 defects in Si and diamond by 26%, with every clear sign right. Most of those levels' shifts are largely the band's own. No other host was checked, and so no oxide or nitride."], "members": [{"member": "an interstitial F", "HSE06": 19.6, "DD-r²SCAN": 19.8, "r²SCAN": 20.1}, {"member": "an interstitial H", "HSE06": 14.1, "DD-r²SCAN": 14.2, "r²SCAN": 14.4}, {"member": "an interstitial N", "note": "At the charge +2 the two parts aren't bonded to each other, but lie on opposite sides of one Si. At the charge +1 the two parts aren't bonded to each other, but lie on opposite sides of one Si. At the charge 0 the two parts aren't bonded to each other, but lie on opposite sides of one Si.", "HSE06": 21.6, "DD-r²SCAN": 21.8, "r²SCAN": 22.1}], "agreement": {"margin": 0.7, "all methods": {"on_each_member's_sign": {"agree": 3, "disagree": 0}, "on_each_pair's_order": {"agree": 3, "disagree": 0}}, "DD-r²SCAN against HSE06": {"on_each_member's_sign": {"agree": 3, "disagree": 0}, "on_each_pair's_order": {"agree": 3, "disagree": 0}, "mean_difference": 0.167, "mean_absolute_difference_as_percent_of_the_mean_size": 0.9, "mean_absolute_difference_in_changes_between_members_as_percent_of_their_mean_size": 1.3}, "r²SCAN against HSE06": {"on_each_member's_sign": {"agree": 3, "disagree": 0}, "on_each_pair's_order": {"agree": 3, "disagree": 0}, "mean_difference": 0.433, "mean_absolute_difference_as_percent_of_the_mean_size": 2.4, "mean_absolute_difference_in_changes_between_members_as_percent_of_their_mean_size": 2.7}}}]}